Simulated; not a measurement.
{"material": "P2/c ScTaO₄(010) on R-3c Al₂O₃(01-12)", "family": "junctions of semiconductors and insulators", "design": {"substrate": "Al2O3", "film": "ScTaO4", "fit": 1}, "method": "One abrupt interface between two stoichiometric slabs in vacuum, at 0 K, with the film strained to the substrate. Indices are on the axes of each space group's standard setting. Each crystal was relaxed beforehand in r²SCAN+rVV10 in VASP. The learned potential PET-MAD ranked its faces and endings, and with D3 chose the arrangement, and but for magnetic metals and some other magnets set the film's thinning and inner displacements and each slab's far face, which DFT holds as they are. r²SCAN+rVV10 in our DFT code (PAW, 480 eV, dipole correction) relaxed up to 6 Å on each side of the interface, and the same atoms of each slab alone, for up to three pairs of endings. The values are those of the pair with the highest work of separation less the cost of its two cuts, which is the potential's less what the bare slabs gain in DFT. Band edges are those of the unstrained bulk crystals in HSE06, plus any spin–orbit shift from r²SCAN in VASP, lined up by the atoms' potentials in each slab's middle, and followed to the interface along any field there.", "check_against_measurements": {"summary": "The valence offsets were compared with published measurements on 103 pairs, whatever face was measured, and the conduction offsets on 40, many of them derived from measured gaps. They were 0.91 and 0.93 eV off (root mean square). Half of the valence offsets were within 0.38 eV, but 19 missed by over 1 eV, and the worst by 3.9 eV. Sorted afterwards, those with a face that is said to be made neutral by a partly filled plane, or with a warning of a field, did no better than predicting no change, and those with a gap of over 6 eV were about 1.2 eV off. The work and the dipole are unchecked. About a fifth of the library was added after this comparison: most of its magnets, ordered alloys and semimetals, every crystal of over 24 atoms, and those with Pr, Nd or a noble gas.", "properties": {"valence offset": {"bar": "missed, with a mean error in a change of 0.92 eV, against a bar of 0.35 and 1.76 for predicting no change", "least_change_taken_as_resolved": "0.95 eV"}, "conduction offset": {"bar": "missed, with a mean error in a change of 0.70 eV, against a bar of 0.35 and 1.42 for predicting no change", "least_change_taken_as_resolved": "0.95 eV"}}}, "known_limit": "Our DFT code often warns that a k-mesh, which is shifted off Γ, lacks the crystal's symmetry. For 107 bulk crystals with that warning, the HSE06 gaps were within 0.1 eV of VASP's. Its effect on the slabs is untested.", "warnings": ["Nothing tests how far the two crystals would react in time, or whether this interface could be grown. Other faces, endings or oxygen contents can give very different values."], "substrate": {"formula": "Al2O3", "space_group": "R-3c", "lattice_lengths_A": [4.749, 4.749, 12.952], "face": "(01-12)", "cells_in_the_ending": 1, "outer_planes_before_relaxing": "O₂, Al₂ at 0.4 Å, O₂ at 1.1 Å, Al₂ at 1.8 Å", "on_the_relaxed_bare_face": "each element's outermost atom lies at a depth of 0.0 Å for O and 0.4 Å for Al", "hse06_gap_eV": 8.2, "r2scan_rvv10_gap_without_spin_orbit_coupling_eV": 7.18, "spin_orbit_coupling_included": false, "bare_ionisation_energy_eV": 8.26, "bare_electron_affinity_eV": 0.06}, "film": {"formula": "ScTaO4", "space_group": "P2/c", "lattice_lengths_A": [4.803, 5.675, 5.108], "face": "(010)", "cells_in_the_ending": 1, "outer_planes_before_relaxing": "O₂, Sc at 0.4 Å, Ta at 1.2 Å, O₂ at 1.6 Å", "on_the_relaxed_bare_face": "each element's outermost atom lies at a depth of 0.0 Å for O, 0.5 Å for Sc and 1.1 Å for Ta", "note": "The lattice lengths are the unstrained crystal's, and the bare levels the strained film's.", "hse06_gap_eV": 5.79, "r2scan_rvv10_gap_without_spin_orbit_coupling_eV": 4.66, "spin_orbit_coupling_included": true, "bare_ionisation_energy_eV": 7.87, "bare_electron_affinity_eV": 2.08}, "fit": "1 cell of ScTaO₄(010) on 1 of Al₂O₃(01-12), with [100] along [2-1-10], in 24.3 Å² and 98 atoms; the film is strained by +0.9% and −1.9% in the plane and +0.8% along its normal", "values": {"valence_offset_eV": -0.47, "conduction_offset_eV": -2.88, "work_of_separation_J_per_m2": 2.47, "shortest_distance_across_A": 1.87, "interface_dipole_eV": -0.86, "alignment": "staggered (type II), with the lower conduction edge in ScTaO₄ and the higher valence edge in Al₂O₃"}, "standard_errors": {}, "definitions": {"valence_offset_eV": "The film's valence edge less the substrate's.", "conduction_offset_eV": "The film's conduction edge less the substrate's.", "work_of_separation_J_per_m2": "The energy to part the interface into two relaxed slabs, with the film still strained.", "shortest_distance_across_A": "The shortest distance between an atom of the substrate and one of the film.", "interface_dipole_eV": "How far joining raises the film's levels against the substrate's, from where a common vacuum level puts them."}, "search": ["the learned potential PET-MAD, with D3's dispersion, relaxed 32 placings, and has a work of separation of 2.51 J/m² for this one", "Al₂O₃ ends, before relaxing and in one cell of its face, in O₂, Al₂ at 0.4 Å, O₂ at 1.1 Å, Al₂ at 1.8 Å", "ScTaO₄ ends, before relaxing and in one cell of its face, in O₂, Sc at 0.4 Å, Ta at 1.2 Å, O₂ at 1.6 Å"], "other_endings": [], "bonding": "shortest distance across 1.87 Å (O–Al, the film's atom first); contacts within 1.17 times their covalent radii and 0.7 Å of both atoms' shortest: O–Al 8.2 per nm² at 1.87–1.90 Å, Sc–O 8.2 per nm² at 2.05–2.53 Å", "structure": {"cell_A": [[4.749, 0.0, 0.0], [0.0, 5.115, 0.0], [0.0, 0.0, 53.76]], "symbols": "O O Al Al O O Al Al O O O O Al Al O O Al Al O O O O Al Al O O Al Al O O O O Al Al O O Al Al O O O O Al Al O O Al Al O O O O Sc Ta O O O O Ta Sc O O O O Sc Ta O O O O Ta Sc O O O O Sc Ta O O O O Ta Sc O O O O Sc Ta O O O O Ta Sc O O", "substrate_atoms": 50, "positions_from_the_learned_potential_A": [[3.14, 1.02, 7.38], [3.98, 3.57, 7.39], [4.61, 0.12, 7.79], [2.51, 2.68, 7.79], [1.44, 4.15, 8.3], [0.93, 1.6, 8.3], [2.36, 0.47, 9.07], [0.02, 3.03, 9.07], [4.01, 4.85, 9.52], [3.11, 2.29, 9.52], [0.74, 3.12, 10.8], [1.64, 0.56, 10.8], [2.38, 2.35, 11.19], [4.75, 4.91, 11.19], [3.83, 1.23, 11.89], [3.29, 3.79, 11.89], [0.0, 2.68, 12.6], [2.37, 0.12, 12.6], [1.65, 1.91, 12.96], [0.73, 4.47, 12.96], [3.1, 0.21, 14.3], [4.02, 2.76, 14.3], [4.75, 4.55, 14.66], [2.37, 2.0, 14.66], [1.45, 3.44, 15.37], [0.92, 0.88, 15.37], [2.37, 4.88, 16.07], [0.0, 2.32, 16.07], [4.02, 4.11, 16.43], [3.1, 1.56, 16.43], [0.73, 2.41, 17.77], [1.65, 4.97, 17.77], [2.37, 1.64, 18.13], [4.75, 4.2, 18.13], [3.83, 0.53, 18.82], [3.29, 3.09, 18.82], [4.75, 1.97, 19.56], [2.37, 4.53, 19.54], [1.65, 1.2, 19.9], [0.73, 3.76, 19.9], [3.1, 4.61, 21.21], [4.02, 2.04, 21.24], [0.01, 3.88, 21.62], [2.38, 1.26, 21.62], [1.48, 2.7, 22.32], [0.96, 0.18, 22.37], [2.42, 4.13, 22.97], [4.73, 1.71, 23.03], [4.07, 3.44, 23.3], [3.17, 0.77, 23.4], [0.19, 4.19, 46.37], [2.47, 1.05, 46.38], [3.71, 2.62, 45.84], [1.33, 0.06, 45.28], [0.26, 1.64, 44.75], [2.41, 3.6, 44.76], [2.38, 1.03, 43.59], [0.29, 4.22, 43.59], [1.34, 2.62, 43.13], [3.71, 0.06, 42.34], [2.58, 3.43, 41.98], [0.09, 1.81, 41.98], [0.09, 4.37, 40.67], [2.58, 0.87, 40.67], [3.71, 2.62, 40.34], [1.33, 0.06, 39.49], [0.29, 1.68, 39.07], [2.38, 3.56, 39.07], [2.38, 1.0, 37.87], [0.29, 4.24, 37.87], [1.33, 2.62, 37.46], [3.71, 0.06, 36.61], [2.58, 3.42, 36.28], [0.09, 1.82, 36.28], [0.09, 4.37, 34.95], [2.58, 0.87, 34.95], [3.71, 2.62, 34.62], [1.33, 0.06, 33.77], [0.29, 1.68, 33.35], [2.38, 3.56, 33.35], [2.38, 1.0, 32.16], [0.29, 4.24, 32.15], [1.33, 2.62, 31.74], [3.71, 0.06, 30.89], [2.58, 3.42, 30.56], [0.09, 1.82, 30.56], [0.11, 4.36, 29.26], [2.58, 0.87, 29.24], [3.71, 2.62, 28.91], [1.33, 0.06, 28.08], [0.29, 1.66, 27.64], [2.39, 3.57, 27.62], [2.46, 1.06, 26.5], [0.18, 4.16, 26.55], [1.32, 2.62, 26.06], [3.69, 0.03, 25.24], [2.14, 3.77, 24.81], [0.37, 1.54, 24.85]], "relaxed_positions_A": [[3.14, 1.02, 7.38], [3.98, 3.57, 7.39], [4.61, 0.12, 7.79], [2.51, 2.68, 7.79], [1.44, 4.15, 8.3], [0.93, 1.6, 8.3], [2.36, 0.47, 9.07], [0.02, 3.03, 9.07], [4.01, 4.85, 9.52], [3.11, 2.29, 9.52], [0.74, 3.12, 10.8], [1.64, 0.56, 10.8], [2.38, 2.35, 11.19], [4.75, 4.91, 11.19], [3.83, 1.23, 11.89], [3.29, 3.79, 11.89], [0.0, 2.68, 12.6], [2.37, 0.12, 12.6], [1.65, 1.91, 12.96], [0.73, 4.47, 12.96], [3.1, 0.21, 14.3], [4.02, 2.76, 14.3], [4.75, 4.55, 14.66], [2.37, 2.0, 14.66], [1.45, 3.44, 15.37], [0.92, 0.88, 15.37], [2.37, 4.88, 16.07], [0.0, 2.32, 16.07], [4.02, 4.11, 16.43], [3.1, 1.56, 16.43], [0.73, 2.41, 17.77], [1.65, 4.97, 17.77], [2.37, 1.64, 18.13], [4.75, 4.2, 18.13], [3.83, 0.53, 18.83], [3.3, 3.08, 18.84], [4.75, 1.97, 19.56], [2.37, 4.53, 19.53], [1.64, 1.2, 19.91], [0.73, 3.76, 19.91], [3.1, 4.61, 21.22], [4.03, 2.04, 21.25], [0.01, 3.88, 21.62], [2.39, 1.26, 21.62], [1.48, 2.69, 22.33], [0.96, 0.17, 22.38], [2.41, 4.12, 22.97], [4.73, 1.71, 23.03], [4.07, 3.45, 23.32], [3.17, 0.77, 23.4], [0.22, 4.17, 46.38], [2.5, 1.02, 46.38], [3.74, 2.59, 45.84], [1.36, 0.04, 45.28], [0.29, 1.62, 44.76], [2.44, 3.57, 44.76], [2.42, 1.0, 43.59], [0.32, 4.19, 43.59], [1.37, 2.6, 43.14], [3.74, 0.04, 42.35], [2.62, 3.41, 41.98], [0.12, 1.78, 41.98], [0.12, 4.35, 40.67], [2.62, 0.84, 40.67], [3.74, 2.59, 40.34], [1.37, 0.04, 39.49], [0.32, 1.66, 39.07], [2.41, 3.53, 39.08], [2.41, 0.98, 37.88], [0.33, 4.22, 37.88], [1.37, 2.6, 37.46], [3.74, 0.04, 36.61], [2.62, 3.4, 36.29], [0.12, 1.79, 36.28], [0.12, 4.35, 34.95], [2.62, 0.84, 34.95], [3.74, 2.59, 34.62], [1.37, 0.04, 33.77], [0.32, 1.66, 33.36], [2.41, 3.53, 33.36], [2.41, 0.98, 32.16], [0.33, 4.22, 32.16], [1.37, 2.6, 31.74], [3.74, 0.04, 30.89], [2.62, 3.4, 30.57], [0.12, 1.79, 30.56], [0.14, 4.34, 29.27], [2.61, 0.84, 29.24], [3.75, 2.6, 28.91], [1.37, 0.03, 28.07], [0.32, 1.63, 27.65], [2.42, 3.53, 27.63], [2.49, 1.01, 26.49], [0.21, 4.13, 26.56], [1.36, 2.58, 26.06], [3.73, -0.02, 25.21], [2.14, 3.75, 24.82], [0.38, 1.52, 24.85]], "largest_force_eV_per_A": 0.022}, "run_times": ["structure search with the learned potential PET-MAD and D3 (98 atoms): 203 s on 16 vCPUs (AMD EPYC).", "r²SCAN+rVV10 potentials and edges of a bulk crystal in our DFT code, 2 runs (10 to 12 atoms): 5 to 8 s each on 16 vCPUs (AMD EPYC).", "HSE06 band edges of a bulk crystal in our DFT code, 2 runs (10 to 12 atoms): 11 to 20 s each on 16 vCPUs (AMD EPYC, Intel Xeon).", "r²SCAN+rVV10 relaxation of a slab in our DFT code, 3 runs (48 to 98 atoms): 26 to 145 s each on 16 vCPUs (AMD EPYC).", "r²SCAN+rVV10 single point of a slab in our DFT code, 3 runs (48 to 98 atoms): 15 to 71 s each on 16 vCPUs (AMD EPYC)."]}